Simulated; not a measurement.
{"series": "Guests on sites of C at the intrinsic stacking fault on (1 1 1) in diamond-cubic C", "what_changes": "the guest", "about": "These values are gathered from the members' own records, and the series may have further members that aren't given here. A pair of members is compared in the methods that have both. The methods disagree on it if two put it in opposite orders, each by more than any stated margin, and it's otherwise too close to tell if one is within that margin. Signs are counted likewise. A percentage is null where the mean size is within the margin. Agreement between methods doesn't show that they're right.", "quantities": [{"quantity": "the segregation energy on the site nearest the fault's middle, in eV", "methods_and_checks": ["Each energy is against a site far from the fault, and is negative where the fault binds the guest. r²SCAN relaxed a member in the DFT code, with plane waves and PAW, and any other functional is a single point on that structure, scaled to its own volume but for HSE06 and TASK. No segregation energy has been checked against a measurement."], "members": [{"member": "N on a site of C, neutral, with its carrier, as in a heavily doped crystal", "r2SCAN": -0.21, "HSE06": -0.216, "PBEsol": -0.191}, {"member": "O on a site of C, neutral", "note": "Though O has no moment, these aren't closed shells, as two carbon atoms beside it carry opposite moments of about 0.5 μB.", "r2SCAN": -0.33, "HSE06": -0.331, "PBEsol": -0.266}, {"member": "In on a site of C, neutral, with its carrier, as in a heavily doped crystal", "r2SCAN": -0.974, "HSE06": -0.841, "PBEsol": -0.958}, {"member": "Tl on a site of C, at a charge of −1", "r2SCAN": -1.138, "HSE06": -1.078, "PBEsol": -1.063}, {"member": "Bi on a site of C, neutral, with its carrier, as in a heavily doped crystal", "r2SCAN": -1.202, "HSE06": -1.139, "PBEsol": -1.102}], "agreement": {"margin": 0.01, "all methods": {"on_each_member's_sign": {"agree": 5, "disagree": 0}, "on_each_pair's_order": {"agree": 10, "disagree": 0}}, "HSE06 against r2SCAN": {"on_each_member's_sign": {"agree": 5, "disagree": 0}, "on_each_pair's_order": {"agree": 10, "disagree": 0}, "mean_difference": 0.0498, "mean_absolute_difference_as_percent_of_the_mean_size": 6.8, "mean_absolute_difference_in_changes_between_members_as_percent_of_their_mean_size": 12.2}, "PBEsol against r2SCAN": {"on_each_member's_sign": {"agree": 5, "disagree": 0}, "on_each_pair's_order": {"agree": 10, "disagree": 0}, "mean_difference": 0.0548, "mean_absolute_difference_as_percent_of_the_mean_size": 7.1, "mean_absolute_difference_in_changes_between_members_as_percent_of_their_mean_size": 8.0}}}, {"quantity": "the segregation energy on the next site, 1.8 Å from the fault's middle, in eV", "methods_and_checks": ["Each energy is against a site far from the fault, and is negative where the fault binds the guest. r²SCAN relaxed a member in the DFT code, with plane waves and PAW, and any other functional is a single point on that structure, scaled to its own volume but for HSE06 and TASK. No segregation energy has been checked against a measurement."], "members": [{"member": "N on a site of C, neutral, with its carrier, as in a heavily doped crystal", "r2SCAN": -0.082, "HSE06": -0.087, "PBEsol": -0.068}, {"member": "O on a site of C, neutral", "note": "Though O has no moment, these aren't closed shells, as two carbon atoms beside it carry opposite moments of about 0.5 μB.", "r2SCAN": -0.061, "HSE06": -0.067, "PBEsol": -0.019}, {"member": "In on a site of C, neutral, with its carrier, as in a heavily doped crystal", "r2SCAN": -0.341, "HSE06": -0.247, "PBEsol": -0.381}, {"member": "Tl on a site of C, at a charge of −1", "r2SCAN": -0.45, "HSE06": -0.429, "PBEsol": -0.427}, {"member": "Bi on a site of C, neutral, with its carrier, as in a heavily doped crystal"}]}]}